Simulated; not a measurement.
{"formula": "TlLaSiSe4", "space_group": "P2_1", "property": "Bader charges", "method": {"name": "r²SCAN+rVV10, with Bader's analysis of the density", "program": "our DFT code", "known_error": "In our tests on over 100 crystals, our DFT code's and VASP's mean charges of an element differed by 0.01 e in the median, and by about 0.3 e at most, in perchlorates, where our DFT code's match a calculation with all the electrons."}, "notes": ["A Bader charge is not an oxidation state: in a salt it's usually smaller, and in an alloy it also counts how the atoms share the space.", "Our own script averages the atoms' charges, and gives any maximum of the density on a bond between two like atoms of a non-metal or metalloid to those atoms.", "The values leave out spin–orbit coupling.", "The remaining notes are on the crystal's structure and ground state.", "The gap in r²SCAN+rVV10 is typically 20 to 30% too narrow, by our tests.", "With spin–orbit coupling a gap in r²SCAN+rVV10 is usually too narrow, so it needn't be nearer the real one than the gap without."], "values": {"mean_charges_e": {"Tl": 0.64, "La": 1.87, "Si": 2.23, "Se": -1.19}, "mean_basin_volumes_Å3": {"Tl": 31.0, "La": 22.0, "Si": 7.8, "Se": 34.4}}, "structure": {"cell": {"a": 6.806, "b": 6.936, "c": 8.85, "beta": 108.07}, "sites": [["Tl", "2a", 0.2375, 0, 0.4323], ["La", "2a", 0.2657, 1.0009, 0.9453], ["Si", "2a", 0.2891, 0.4754, 0.1917], ["Se", "2a", 0.0949, 0.4728, 0.3554], ["Se", "2a", 0.1007, 0.4438, 0.9297], ["Se", "2a", 0.4759, 0.7315, 0.7591], ["Se", "2a", 0.4908, 0.7431, 0.2294]], "relaxed_in": "r²SCAN+rVV10", "starting_structure": "a guess, made by putting other elements into another crystal's structure, and relaxing or resizing it with learned potentials"}, "ground_state": {"method": "r²SCAN+rVV10", "program": "our DFT code", "energy_above_hull_meV_per_atom": 0, "magnetic_order": "none"}, "run_times": {"this_property": ["Our DFT code, r²SCAN+rVV10 single point with Bader charges (14 atoms, 96 k-points): 23 s on 16 vCPUs (Intel Xeon)."]}}